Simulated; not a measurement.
{"formula": "CaAlAtO6", "space_group": "P-31c", "property": "orbital make-up of the electronic states", "method": {"name": "r²SCAN, with Löwdin's projections of the states", "program": "our DFT code", "known_error": "In our tests on 61 crystals, our DFT code and VASP agreed within 0.05 eV on a centre and 1 point on a share nine times in ten, but another choice of orbitals often changes a share by 10 to 60% of itself, and typically moves a centre by 0.1 eV, or by 0.3 for an early metal's d and 0.7 for a metal's p."}, "notes": ["Our DFT code projects the states on free atoms' orbitals, made orthogonal by Löwdin's method, and our own script averages over energy, so counts and shares are approximate.", "A shell's centre is the mean energy of the middle 80% of its filled states, over all its element's atoms, and its marks are the means around their 10% and 90% points. Its count includes its share of the bonds, so a formally empty shell has one too.", "What a shell has below the lowest energy that is counted, as in the 2s bands of N, O and F, is left out, so its count can be short.", "Energies are from the valence-band top, and states are counted down to −12 eV. A shell may have gaps between its marks, so its centre is a mean and needn't be a level. Weight in a distant band can pull a mark far out, and the centre too.", "The shares of the highest filled and the lowest empty state are means over any states that are degenerate with them. Those within 0.3 eV can differ, since a flatter band nearby can outweigh that state.", "The rest of the states lies in shells that aren't named, such as most elements' outer s, or in no orbital, as between the atoms. Most metals' empty p shells aren't projected on, so their neighbours' counts and shares take in part of that weight.", "The empty d shell of Ca is projected on for the shares, and not for the counts.", "The d shell of Ca is wide enough to take in part of the neighbours' states, so its weight in the filled states can be too high.", "These states are calculated without spin–orbit coupling, which would split At 6p.", "The remaining notes are on the crystal's structure and ground state.", "Nearly all the compounds of At from which the hull is built are copies of like elements' compounds, so a missing competing phase is likelier than usual.", "Spin–orbit coupling, left out unless a result names it, is strong in At. In our r²SCAN tests it raised four astatides' formation energies by 0.2 eV per At atom, lowered KAtF₄'s by as much, and narrowed the astatides' gaps by up to 0.9 eV.", "The gap in r²SCAN is typically 20 to 30% too narrow, by our tests."], "values": {"filled_shells": {"Al 3p": {"electrons_per_atom": 0.6, "centre_eV": -3.25, "lower_mark_eV": -5.9, "upper_mark_eV": -1.8}, "At 6p": {"electrons_per_atom": 1.6, "centre_eV": -5.11, "lower_mark_eV": -5.5, "upper_mark_eV": -3.9}, "O 2p": {"electrons_per_atom": 5.0, "centre_eV": -1.79, "lower_mark_eV": -4.9, "upper_mark_eV": -0.2}}, "shares_within_0.3_eV_of_the_valence_band_top_percent": {"O 2p": 97, "Ca 3d": 1, "the rest": 2}, "shares_within_0.3_eV_of_the_conduction_band_bottom_percent": {"O 2p": 69, "the rest": 31}, "shares_of_the_highest_filled_state_percent": {"O 2p": 98, "Ca 3d": 1, "the rest": 1}, "shares_of_the_lowest_empty_state_percent": {"O 2p": 63, "the rest": 37}}, "structure": {"cell": {"a": 5.135, "c": 10.161}, "sites": [["Ca", "2b", 0, 0, 0], ["Al", "2c", "1/3", "2/3", 0.25], ["At", "2d", "2/3", "1/3", 0.25], ["O", "12i", 0.0118, 0.377, 0.1431]], "relaxed_in": "r²SCAN", "starting_structure": "a guess, made by putting other elements into another crystal's structure, with its cell estimated from like compounds, by learned potentials and a fit to DFT's volumes"}, "ground_state": {"method": "r²SCAN", "program": "our DFT code", "energy_above_hull_meV_per_atom": 63, "magnetic_order": "none"}, "run_times": {"this_property": ["Our DFT code, r²SCAN single point with density of states, 2 runs (18 atoms, 108 k-points, 1,014-point k-mesh for the density of states): 9 to 31 s each on 16 vCPUs.", "Of these, the runs added for the analysis of the shells (methods run: r²SCAN) used 2.4 vCPU-minutes.", "Of these, the runs added for the analysis of the band edges (methods run: r²SCAN) used 8.3 vCPU-minutes.", "A calculation may also rest on runs that weren't added for it."]}}